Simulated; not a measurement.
{"material": "Pnma FeB(210) on P4/nmm BaHfN₂(001)", "family": "metals on semiconductors and insulators", "design": {"substrate": "BaHfN2", "film": "FeB", "fit": 1}, "method": "Our DFT code. r²SCAN+rVV10 with PAW at 480 eV and a dipole correction, on two stoichiometric slabs that meet at one interface, in vacuum. A metal's slab is about 12 Å thick, and another's about 18 to 22 Å, or less in the densest crystals. The learned potential PET-MAD, with D3, thins the strained film, relaxes each slab's far face, and searches the placings of a few stored endings. It moves a magnetic metal, and some other magnets, only as a whole, and those thin as a usual metal does. For up to three pairs of endings, DFT then relaxes up to 6 Å on each side of the interface, with the rest of the film rigid, and the same atoms of each slab alone. The values are those of the pair with the highest work of separation less the cost of its two cuts, which is the potential's less what the bare slabs gain in DFT. Band edges are the unstrained bulk crystals' in HSE06, plus spin–orbit shifts from r²SCAN in VASP where an element is as heavy as Cu (in a magnet, only with Se, Br, Te or I). They are lined up by the atoms' potentials in each slab's middle, and followed to the interface along any field there. Where a metal's carriers enter r²SCAN's own bands, they are read just behind the relaxed atoms. The crystals were relaxed once beforehand in VASP's r²SCAN+rVV10, and PET-MAD ranked their faces.", "check_against_measurements": {"summary": "The barriers were compared with published measurements on 249 pairs, whatever face was measured and with a pair's two barriers related by its measured gap, and were 0.45 eV off for electrons and 0.53 for holes (root mean square), with the largest misses on wide gaps. Their differences between two substrates under one metal beat predicting none, though for electrons only narrowly without the gaps of over 5 eV, but those between two metals on one substrate didn't: they were 0.44 eV off against 0.38, though 70% of those measured at 0.2 eV or more had the right sign. The works were compared with those of 62 pairs, mostly from liquid drops on ceramics or glass and then raised by 28% (the median by which the solid metals' calculated surface energies exceed their liquids' measured surface tensions), and were 0.76 J/m² too high on average, most of all on nitrides, SiC and diamond, and their differences were worse than predicting none (1.04 against 0.54 J/m²). The dipole is unchecked. Where two metals' barriers were calculated to differ by 0.65 eV or more, the measured difference was typically a third of that, so a ranking of metals is the calculation's, and may not hold in real contacts. The 25 electron barriers that were calculated at 0.6 eV or less, with 1.5 eV or more for holes, were 0.5 eV too low on average. About a fifth of the library was added after this comparison: most of its magnets, ordered alloys and semimetals, every crystal of over 24 atoms, and those with Pr, Nd or a noble gas. Eleven electron barriers with those metals, seven of them Cr's, were then 0.77 eV off, or 0.43 without Cr on BN, which was 2.2 eV too low. Three more were stopped unfinished.", "properties": {"electron barrier": {"bar": "missed, with an error in a change of substrate of 0.63 eV, against a bar of 0.40 and 1.31 for predicting no change", "least_change_taken_as_resolved": "0.65 eV"}, "hole barrier": {"bar": "missed, with an error in a change of substrate of 0.80 eV, against a bar of 0.40 and 1.71 for predicting no change", "least_change_taken_as_resolved": "0.8 eV"}}, "failed": {"a barrier's change between two metals on one substrate": "an error of 0.44 eV, against a bar of 0.40 and 0.38 for predicting no change", "work of separation": "an error in a change of 1.04 J/m², against a bar of 0.45 and 0.54 for predicting no change"}}, "known_limit": "Against measurements of liquid metals on crystals with a gap, this method's works of separation did worse than predicting no change. They are those of ideal, clean faces, and can be many times the measured ones, above all on diamond, SiC and nitrides.", "no_result": "The electrons did not reach self-consistency.", "run_times": ["structure search with the learned potential PET-MAD and D3 (96 atoms): 229 s on 16 vCPUs (AMD EPYC).", "r²SCAN+rVV10 potentials and edges of a bulk crystal in our DFT code (8 atoms): 6 s on 16 vCPUs (AMD EPYC).", "HSE06 band edges of a bulk crystal in our DFT code (8 atoms): 8 s on 16 vCPUs (Intel Xeon).", "r²SCAN+rVV10 relaxation of a slab in our DFT code (96 atoms): 5,904 s on 16 vCPUs (Intel Xeon).", "r²SCAN+rVV10 relaxation of a slab in our DFT code, 2 runs (48 atoms): 104 to 197 s each on 16 vCPUs (Intel Xeon).", "r²SCAN+rVV10 single point of a slab in our DFT code, 2 runs (48 atoms): 84 to 104 s each on 16 vCPUs (Intel Xeon)."]}